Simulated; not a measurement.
{"film": "amorphous In–Zn oxide (In:Zn = 1:3)", "defect": "one H in an oxygen vacancy", "series": "Single H atoms in oxygen vacancies in amorphous In–Zn oxide (In:Zn = 1:3), from site to site", "method": "Plane-wave PAW DFT in our DFT code, at the one k-point (¼, ¼, ¼) and at the film's own fixed lattice. r²SCAN found the structures, with the middle of a smooth cutoff at 330 eV in the searches and then at 540 eV. HSE06, DD-PBE0 and HISS are single points at those structures, at 510 eV. DD-PBE0 has 1/ε∞ = 0.252 of exact exchange, by the film's calculated ε∞, and HISS is a double range-separated hybrid. An even number of electrons was relaxed without spin, and then tested for a lower magnetic state in r²SCAN, but in the hybrids only at saddles with a narrow gap. \"HSE06, relaxed\" is no single point, but has each structure converged again in HSE06. At each charge DFT relaxed starting structures about the site, and for a full shell that stayed there a learned potential proposed more. The lowest form at the site was taken, which needn't be the lowest in the cell. Where hops were searched, it then settled, step by step, into any lower minimum that it reaches with its electrons kept, either over less than 0.2 eV or, if that minimum is no hop away, by a way no higher than its lowest hop. Values are for the settled form unless they say otherwise. Only forms with the H on metal were searched, and a hydroxyl beside trapped electrons may lie lower. Further electrons count as the defect's if a metal within 4.2 Å of the H has a good share of them, so their trap may be a new bond beside it. Some starts at −1 moved metals or an O by 1 to 3 Å to make room for one, and how fast such a form arises is unknown. The learned potential followed up only the first round of those starts, and only where that gave a new or lower form. A hop moves an O or H by over 1.5 Å to another site, or changes what an H is bonded to. It keeps any trapped electrons at every minimum and saddle on its way, and in r²SCAN has a barrier back of at least 0.15 eV. Its barrier is r²SCAN's highest saddle over the start, with no zero-point energy or correction for images. Where it has several, those within 0.1 eV of that one were tested too, and some lower ones, as where its prefactor is large. Its rate adds the waiting time over any of them that lengthens the wait by a quarter or more in some method. An untested one may still be the slowest. A rate is along that one way, and counts no time in any minimum but the start. A hop's end may fall further. A single hop may be undone, so these aren't the activation energies of diffusion. Climbing-image nudged elastic bands (NEBs) ran towards the likeliest neighbouring minima. A saddle was sought at each hump, and any that converged was relaxed down both sides, until saddles, or NEBs with no hump, joined the two ends, or a few rounds had run. The lowest hops found are given, with each sort of end in turn. Rates are from harmonic transition-state theory with quantum modes and no thermal expansion, times Skodje and Truhlar's tunnelling factor for a parabolic barrier. A prefactor is one saddle's rate divided by exp(−barrier/kT), so it includes the zero-point energy, which the barrier leaves out. Every method's rate has r²SCAN's prefactor, in which any other mode within 15 cm⁻¹ of zero counts as 15. The modes are the whole cell's, at the lower cutoff. Structures and charges are r²SCAN's. In, Ga and Zn count as bonded to O within 2.65, 2.35 and 2.5 Å, and to H within 2.45, 2.2 and 2.25. A bond to O is broken or made if it passes that by 0.15 Å on both sides. Coordinates are in Å from the O, the vacant site, the H or the middle of two H.", "film's_making": "The film is modelled by 7 cubic, periodic and stoichiometric cells of 153 atoms, with no surface and no hydrogen of their own. A learned potential cooled each from a melt, at 30 K/ps from 1,900 to 700 K, at no pressure. Most compositions were cooled more slowly, but those like this one then tend to crystallise. 3 more of this film's cells were dropped for beginning to crystallise. r²SCAN relaxed the cells to zero pressure, though a cube keeps a shear stress of about 1 GPa, and aged them: it put a vacancy (neutral, and +2) or a proton at each O, or a hydride beside each metal atom, relaxed, undid that and relaxed again, and kept any form that was over 0.04 eV lower with no O–O or metal–metal bond. A wider search can still find lower ones. A sputtered or ALD film isn't made so, and its structure may differ.", "known_errors": "At 34 sites r²SCAN's search was repeated with twice the effort and another seed. Of their 50 lowest barriers, 37 stayed within 0.05 eV. The rest moved by a median of 24%, and three several-fold, mostly as the defect began in another form. At the full cutoff and with opposite finite differences, 12 hops' r²SCAN prefactors moved by 0.08 of a decade (root mean square; 20%), but the harmonic approximation itself wasn't tested. Converged again in cells eight times as large, in r²SCAN at the lower cutoff, 61 barriers moved by 0.10 eV (root mean square; 12% of their mean), and most where the defect rearranges the film widely. Nine more had saddles whose filled level lay over r²SCAN's conduction edge or within 0.3 eV of it, and at least four of those ionised. Even with their electrons kept at the defect, the nine fell by 25% on average (17% in HSE06 at those structures), and two by over 75%. At the same structures, 31 r²SCAN barriers differed in VASP by 0.05 eV (root mean square; 6%). Against the RPA at the same structures, 36 barriers of defects with H were on average 12% lower in r²SCAN, and 7 to 8% in HSE06 and DD-PBE0, while HISS's scattered by 12%. For 24 of bare vacancies, the root mean square difference was 5% in HSE06 and DD-PBE0, 10% in r²SCAN and 14% in HISS.", "lab_check": "We found no measured barrier or rate that is known to be this defect's, so these values are unchecked. Models of films' anneals and transistors' drift that were built on like calculations have missed their tests against measurements.", "cell": {"atoms": "In18 Zn54 O81", "side_Å": 12.36, "film's_density_g/cm³": 6.03}, "site": "cell 4, site 100 (InZn3), an O that was chosen at random, apart from its cell's others", "charges": [{"charge": "+1", "start": {"vacant_O_site_in_the_perfect_film": {"its_metals_(and_how_many_O_each_has)": "Zn at 1.97 Å (4 O), Zn at 1.99 Å (4 O), Zn at 2.06 Å (5 O), In at 2.22 Å (6 O)", "Bader_charge_e": -1.27, "electron's_potential_energy_over_the_mean_at_O_eV": -0.15}, "hydrogen_is": "H on metal", "hydrogen": [{"nearest_O_Å": 2.74, "its_metals": "Zn at 1.68 Å (3 O), Zn at 1.72 Å (3 O)", "Bader_charge_e": -0.45}]}, "search": "36 relaxations at neighbouring places, 25 NEBs and 32 saddles", "ionising": "It can give electrons to the conduction band, as it becomes a hydroxyl. In r²SCAN the lowest such way found has its top 0.86 eV over the start. That is only an upper bound, and has no rate, since the band lies well over its true edge at this k-point. That way is lower than any hop that was found at this charge, so in r²SCAN it would probably ionise first.", "hops": [{"hop": "from H on metal to a hydroxyl", "saddles_on_the_way": 1, "H_moves_Å": [1.99], "film's_change": {"furthest_move": "Zn by 0.37 Å"}, "saddle": {"its_unstable_mode_moves_most": "H", "hydrogen": [{"nearest_O_Å": 1.456, "its_metals": "Zn at 1.82 Å (3 O), Zn at 1.84 Å (3 O)", "Bader_charge_e": -0.03}], "atoms_within_3.5_Å_of_the_moving_H_xyz": "H 0.00 0.00 0.00; O 0.18 -0.54 1.34; Zn 0.68 -0.83 -1.47; Zn -1.38 0.75 -0.96; O -2.46 -0.85 -0.01; Zn 0.95 0.96 2.23; Zn 2.00 -1.39 1.28; In -1.83 -0.79 2.03; O 2.11 -1.98 -0.61; O 1.18 2.51 1.08; O -1.94 1.58 1.75; O -0.50 -2.16 -2.23; Zn -0.79 2.95 0.88; O -2.00 2.64 -0.65; Zn 2.02 2.71 -0.68", "imaginary_wavenumber_cm⁻¹": 1169}, "end": {"hydrogen_is": "a hydroxyl", "hydrogen": [{"nearest_O_Å": 0.986, "next_O_Å": 2.53, "between_those_O_Å": 2.99, "nearest_O's_metals": "Zn at 1.96 Å (4 O), Zn at 2.11 Å (4 O), In at 2.20 Å (6 O)", "Bader_charge_e": 0.52}], "trapped_electrons": {"of_the_highest_filled_level": "Zn with 3 O has 18% (and gains 0.58 e), Zn with 3 O has 15% (and gains 0.45 e)", "closest_of_those_metals": "Zn–Zn at 2.58 Å, against 3.02 in the perfect film"}}, "end_over_the_start_eV": {"r²SCAN": 0.22, "HSE06": 0.18, "DD-PBE0": 0.18, "HISS": 0.34, "HSE06, relaxed": 0.17}, "barrier_eV": {"r²SCAN": 0.9, "HSE06": 0.98, "DD-PBE0": 0.99, "HISS": 1.18, "HSE06, relaxed": 0.98}, "barrier's_range_across_methods": {"eV": 0.28, "percent_of_their_mean": 28}, "zero-point_change_eV": -0.06, "rates": {"100 °C": {"prefactor_THz": 57.0, "log10_of_the_rate_per_second": {"r²SCAN": 1.6, "HSE06": 0.5, "DD-PBE0": 0.4, "HISS": -2.2, "HSE06, relaxed": 0.6}, "range_in_decades": 3.8, "H's_rate_over_D's": 3.2}, "250 °C": {"prefactor_THz": 23.0, "log10_of_the_rate_per_second": {"r²SCAN": 4.7, "HSE06": 3.9, "DD-PBE0": 3.8, "HISS": 2.0, "HSE06, relaxed": 3.9}, "range_in_decades": 2.7, "H's_rate_over_D's": 2.0}, "400 °C": {"prefactor_THz": 16.0, "log10_of_the_rate_per_second": {"r²SCAN": 6.5, "HSE06": 5.9, "DD-PBE0": 5.8, "HISS": 4.4, "HSE06, relaxed": 5.9}, "range_in_decades": 2.1, "H's_rate_over_D's": 1.7}}}, {"hop": "from H on metal to a hydroxyl", "saddles_on_the_way": 1, "H_moves_Å": [1.55], "film's_change": {"furthest_move": "O by 0.69 Å", "move_over_0.5_Å": "1 O", "bonds_broken": "1 In–O and 1 Zn–O"}, "saddle": {"its_unstable_mode_moves_most": "H", "hydrogen": [{"nearest_O_Å": 1.365, "next_O_Å": 2.76, "between_those_O_Å": 3.05, "nearest_O's_metals": "Zn at 1.94 Å (4 O), Zn at 1.97 Å (4 O), Zn at 2.01 Å (4 O)", "its_metals": "Zn at 1.89 Å (3 O), Zn at 2.03 Å (3 O)", "Bader_charge_e": 0.05}], "atoms_within_3.5_Å_of_the_moving_H_xyz": "H 0.00 0.00 0.00; O 0.51 0.92 0.87; Zn -1.77 -0.21 -0.63; Zn 0.30 -1.73 -1.03; Zn 1.76 1.70 -0.39; Zn -1.19 1.95 1.19; Zn 0.58 -0.11 2.54; O -0.14 -1.79 2.10; O -2.46 1.66 -0.31; O -2.32 0.60 2.12; O 1.56 -1.22 -2.59; O -2.77 -1.80 0.34; Zn 1.64 -2.41 1.68; O 1.74 -2.93 -0.23; In 0.59 0.51 -3.34", "imaginary_wavenumber_cm⁻¹": 1305}, "end": {"hydrogen_is": "a hydroxyl", "hydrogen": [{"nearest_O_Å": 0.991, "next_O_Å": 2.2, "between_those_O_Å": 2.81, "nearest_O's_metals": "Zn at 2.00 Å (4 O), Zn at 2.07 Å (4 O), Zn at 2.11 Å (4 O)", "Bader_charge_e": 0.55}], "trapped_electrons": {"of_the_highest_filled_level": "Zn with 3 O has 16% (and gains 0.52 e), Zn with 3 O has 13% (and gains 0.39 e)", "closest_of_those_metals": "Zn–Zn at 2.62 Å, against 3.02 in the perfect film"}}, "end_over_the_start_eV": {"r²SCAN": 1.01, "HSE06": 0.97, "DD-PBE0": 0.99, "HISS": 1.17, "HSE06, relaxed": 0.97}, "barrier_eV": {"r²SCAN": 1.42, "HSE06": 1.49, "DD-PBE0": 1.51, "HISS": 1.72, "HSE06, relaxed": 1.49}, "barrier's_range_across_methods": {"eV": 0.29, "percent_of_their_mean": 19}, "zero-point_change_eV": -0.08, "rates": {"100 °C": {"prefactor_THz": 480.0, "log10_of_the_rate_per_second": {"r²SCAN": -4.5, "HSE06": -5.5, "DD-PBE0": -5.7, "HISS": -8.5, "HSE06, relaxed": -5.5}, "range_in_decades": 3.9, "H's_rate_over_D's": 4.0}, "250 °C": {"prefactor_THz": 160.0, "log10_of_the_rate_per_second": {"r²SCAN": 0.5, "HSE06": -0.2, "DD-PBE0": -0.3, "HISS": -2.3, "HSE06, relaxed": -0.2}, "range_in_decades": 2.8, "H's_rate_over_D's": 2.2}, "400 °C": {"prefactor_THz": 100.0, "log10_of_the_rate_per_second": {"r²SCAN": 3.4, "HSE06": 2.8, "DD-PBE0": 2.7, "HISS": 1.2, "HSE06, relaxed": 2.8}, "range_in_decades": 2.2, "H's_rate_over_D's": 1.8}}}, {"hop": "from H on metal to a hydroxyl", "saddles_on_the_way": 1, "H_moves_Å": [2.68], "film's_change": {"furthest_move": "Zn by 1.09 Å", "move_over_0.5_Å": "1 Zn", "bonds_broken": "1 Zn–O"}, "saddle": {"its_unstable_mode_moves_most": "H", "hydrogen": [{"nearest_O_Å": 1.465, "its_metals": "Zn at 1.70 Å (2 O), Zn at 1.93 Å (3 O)", "Bader_charge_e": 0.03}], "atoms_within_3.5_Å_of_the_moving_H_xyz": "H 0.00 0.00 0.00; O -1.29 -0.55 0.42; Zn -0.26 1.47 -0.80; Zn 1.62 -0.40 -0.96; O 1.23 -0.30 2.08; In -1.52 -1.24 -1.64; O 0.52 -1.76 -1.82; In -0.78 -0.42 2.52; O -1.60 0.87 -2.11; O -0.91 2.01 2.17; O -0.98 3.18 -0.25; O 3.09 -1.53 -0.13", "imaginary_wavenumber_cm⁻¹": 1266}, "end": {"hydrogen_is": "a hydroxyl", "hydrogen": [{"nearest_O_Å": 0.97, "next_O_Å": 2.37, "between_those_O_Å": 2.88, "nearest_O's_metals": "In at 2.20 Å (6 O), In at 2.21 Å (6 O), In at 2.24 Å (6 O)", "Bader_charge_e": 0.56}], "trapped_electrons": {"of_the_highest_filled_level": "Zn with 3 O has 21% (and gains 0.75 e), Zn with 3 O has 10% (and gains 0.23 e), In with 5 O has 4% (and gains 0.16 e)", "closest_of_those_metals": "Zn–Zn at 2.74 Å, against 3.02 in the perfect film"}}, "end_over_the_start_eV": {"r²SCAN": 0.51, "HSE06": 0.46, "DD-PBE0": 0.47, "HISS": 0.68, "HSE06, relaxed": 0.46}, "barrier_eV": {"r²SCAN": 1.71, "HSE06": 1.83, "DD-PBE0": 1.84, "HISS": 2.07, "HSE06, relaxed": 1.82}, "barrier's_range_across_methods": {"eV": 0.37, "percent_of_their_mean": 20}, "zero-point_change_eV": -0.07, "rates": {"100 °C": {"prefactor_THz": 570.0, "log10_of_the_rate_per_second": {"r²SCAN": -8.3, "HSE06": -9.9, "DD-PBE0": -10.1, "HISS": -13.2, "HSE06, relaxed": -9.9}, "range_in_decades": 4.9, "H's_rate_over_D's": 3.5}, "250 °C": {"prefactor_THz": 210.0, "log10_of_the_rate_per_second": {"r²SCAN": -2.1, "HSE06": -3.3, "DD-PBE0": -3.4, "HISS": -5.6, "HSE06, relaxed": -3.2}, "range_in_decades": 3.5, "H's_rate_over_D's": 2.0}, "400 °C": {"prefactor_THz": 150.0, "log10_of_the_rate_per_second": {"r²SCAN": 1.4, "HSE06": 0.5, "DD-PBE0": 0.4, "HISS": -1.3, "HSE06, relaxed": 0.5}, "range_in_decades": 2.7, "H's_rate_over_D's": 1.7}}}]}], "note_on_the_runs": "A run of rough relaxations has up to four, with the time of all and the steps of the longest.", "run_times": ["rough r²SCAN relaxations of a search, in our DFT code, 9 runs (153 atoms): 222 to 403 s each on 8 vCPUs (AMD EPYC).", "rough r²SCAN bands, with their saddles and descents, in our DFT code, 25 runs (153 atoms): 152 to 1,848 s each on 8 vCPUs (AMD EPYC).", "r²SCAN saddle search and single point, in our DFT code, 4 runs (153 atoms): 194 to 258 s each on 8 vCPUs (AMD EPYC).", "single points in HSE06, DD-PBE0, HISS, with the search for lower states, in our DFT code, 6 runs (153 atoms): 33 to 42 s each on one H200.", "HSE06 saddle search and single point, in our DFT code, 3 runs (153 atoms): 21 s each on one H200.", "r²SCAN relaxation and single point, in our DFT code, 3 runs (153 atoms): 115 to 207 s each on 8 vCPUs (AMD EPYC).", "HSE06 relaxation and single point, in our DFT code, 3 runs (153 atoms): 18 to 20 s each on one H200.", "the whole cell's rough r²SCAN force constants, by finite differences, in our DFT code (153 atoms): 146 s on one H100.", "the whole cell's rough r²SCAN force constants, by finite differences, in our DFT code, 3 runs (153 atoms): 136 to 138 s each on one H200."]}